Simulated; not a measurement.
{"reaction": "TiH2CpCl + H2 → TiH3Cp + HCl", "what": "Hydrogenolysis in the gas: one H of H2 takes the place of Cl on Ti, and that leaves with the other.", "abbreviations": {"Cp": "cyclopentadienyl, C5H5"}, "about": "One reaction of two uncharged molecules in the gas. The first is a precursor for atomic layer or chemical vapour deposition, a fragment of one or the product of its earlier exchanges, and the other a co-reactant, etchant, by-product or radical that it may meet. Such reactions run where doses overlap, and are only analogues of those on a surface. The reaction was listed by rule, so the same pair may react faster in another way, and its molecules may never have been made. Each is taken as a monomer, though some, such as BH3 and many of Al's, dimerise. Formulas show which atoms are joined, and no multiple bonds.", "method": {"program": "PySCF 2.15.1, in Gaussian basis sets with density fitting. Elements beyond Kr have scalar-relativistic core potentials, and lighter ones no relativity.", "search": "The learned potential OrbMol-v2 searched each molecule's shapes, conformers and spins. It sought the path from random guesses with the bonds half made, and by drawing the free molecules together, and followed each saddle down on both sides. Isomers of one complex are taken to interconvert freely.", "structures": "The lowest few forms of each molecule and the lowest path's saddles were relaxed in ωB97X-D3(BJ), in def2-TZVP with def2-SVP on C and H. So were that path's intermediates, and the reactants' complex and the deepest one where the potential binds them by over 34 kJ/mol, in one whole spin. That functional also gave the harmonic vibrations (by finite differences), the dipoles, the Mayer bond orders and the Hirshfeld charges, whose free atoms are spherical, spin-restricted Hartree–Fock ones.", "energies": "Single points on those structures in def2-TZVPD, with no counterpoise correction. ωB97M-V is the main method, and each molecule has the spin that is lowest in it. Open shells are unrestricted, and so is a singlet saddle, pair's complex or molecule with a partly filled d shell, where ωB97X-D3(BJ) finds that lower. Those states were tested for stability only in that functional, from which the others start. The d⁰ molecules of Cr, Ru and Os were tested too, unless a doubt says otherwise, but are taken as open shells only where all four functionals prefer that by 8 kJ/mol or more, since exact exchange favours it. Other singlet molecules are restricted and untested. r²SCAN has no exact exchange, and usually puts barriers too low. Spin–orbit coupling is left out, but for the levels of free O, OH and halogen atoms, which are from separate first-order PBE0 runs in our DFT code.", "CCSD(T)": "On restricted Hartree–Fock orbitals with a frozen core, in def2-TZVPP, plus MP2's change on going to def2-QZVPP. It isn't extrapolated to a complete basis. Transition metals' outer s and p shells, and the d shells of Ga to Br and In to I, are correlated in these valence bases with no counterpoise correction, which overbinds their saddles and complexes (by up to 26 kJ/mol, or 39%, in a few tests in MP2).", "thermal_terms": "Ideal gases at 1 bar, of rigid rotors with unscaled harmonic vibrations, each in one conformer. The entropy of modes under about 100 cm⁻¹ is damped by Grimme's formula. All the methods share these terms.", "rates": "Transition-state theory from the free reactants over each saddle, with Eckart's tunnelling. That is in series with their meeting, as hard spheres 5 Å across, and with the products' parting, by detailed balance with such a meeting (or for a single product, with its falling apart at kT/h). They're forward rates, in the limit of high pressure, with any complex in a steady state. An error of 10 kJ/mol changes one eightfold at 300 °C. The shared entropies' error can be tenfold too, and isn't in the spread."}, "known_errors": ["Against measurements on small molecules, ωB97M-V missed three of our five marks. Its reaction enthalpies are off by 7 kJ/mol on average (8%) in 27 cases with no transition metal, which passed, and by 20 (24%) in 14 with one, which missed. Its 16 rates of abstraction are off threefold on average, which passed. Its 12 other rates are off twentyfold, and their changes between like cases by 106%, which missed. The worst are its only two of transition metals: Ti(NMe2)4 with NH3 is ten million times too slow, for no known reason, and Fe(CO)4 with H2, which changes spin, 20,000 times too fast. Its 20 activation energies are off by 7 kJ/mol (42%), which missed. In that order CCSD(T), which lacks that Ti case, is off by 6%, 16%, elevenfold, eightfold and 21%. Four more cases have no calculated rate. Nearly all the rates are of silanes and germanes, and none is of Mo, W, Ru, Rh or Ir, nor of an exchange between centres, a silylation, an addition to an oxo or a transfer of O.", "In 47 random cases with a rate, most of them small, a separate search from other random starts gave one over ten times higher in 1 (2%), by 300,000 times, and over ten times lower in 2.", "DFT refines only the potential's lowest saddle for a stage, unless that fails. "], "molecules": {"TiH2CpCl": {"spin": "singlet", "reacting_bonds": ["Ti–Cl 2.20 Å, order 1.08"], "dipole_D": 3.48, "symmetry_number": 1}, "H2": {"spin": "singlet", "reacting_bonds": ["H–H 0.76 Å, order 1.00"], "dipole_D": 0.0, "symmetry_number": 2}, "TiH3Cp": {"spin": "singlet", "reacting_bonds": ["Ti–H 1.71 Å, order 0.95"], "dipole_D": 2.2, "symmetry_number": 1}, "HCl": {"spin": "singlet", "reacting_bonds": ["H–Cl 1.28 Å, order 0.99"], "dipole_D": 1.26, "symmetry_number": 1}}, "reaction_enthalpy_at_298_K_kJ_mol": {"ωB97M-V": 199.9, "PW6B95-D3(BJ)": 208.7, "PBE0-D3(BJ)": 205.8, "r²SCAN-D4": 217.9, "CCSD(T)": 211.8, "range": "18.0 kJ/mol, 9% of their mean size", "signs": "agree"}, "of_which_zero_point_kJ_mol": 1.0, "reaction_entropy_at_298_K_J_mol_K": 33.2, "ωB97M-V_reaction_free_energy_at_1_bar_kJ_mol": {"100 °C": 187.4, "200 °C": 184.2, "300 °C": 181.0, "400 °C": 177.9}, "paths": [{"whole_spin": "singlet", "tries": 72, "path": "The lowest found. A lower one may exist.", "stages": [{"no_barrier": "On the potential the free products can fall together into the reactants' complex with no barrier. ωB97X-D3(BJ) single points at 20 places on that approach, from +2 to -239 kJ/mol over those molecules in their lowest spins, show none over 4 kJ/mol, though one between two of them wouldn't show, and that functional and basis tend to bind more than ωB97M-V does."}]}], "rates": {"no_saddle": "The methods enter only by the reaction's free energy, so their agreement says nothing of the rate's error.", "°C": [100, 200, 300, 400], "log10_rate_constant_cm3_per_molecule_and_s": {"ωB97M-V": [-35.6, -29.7, -25.8, -23.1], "PW6B95-D3(BJ)": [-36.8, -30.6, -26.6, -23.7], "PBE0-D3(BJ)": [-36.4, -30.3, -26.3, -23.5], "r²SCAN-D4": [-38.1, -31.6, -27.4, -24.5], "CCSD(T)": [-37.3, -31.0, -26.9, -24.0], "range": [2.5, 1.9, 1.6, 1.4]}, "ωB97M-V_log10_chance_per_collision": [-26.8, -20.9, -17.1, -14.4], "ωB97M-V_limited_at_300_°C_by": "the products' parting, so this is only a ceiling, and the need to line up can make the real rate far lower"}, "run_times": ["search over shapes, conformers and spins, with the learned potential OrbMol-v2, 4 runs (2 to 14 atoms): 10 to 51 s each on 4 vCPUs (AMD EPYC, Intel Xeon).", "ωB97X-D3(BJ) relaxations and vibrations, and single points in four functionals, in PySCF, 2 runs (14 atoms): 655 to 745 s each on 8 vCPUs (AMD EPYC).", "ωB97X-D3(BJ) relaxations and vibrations, and single points in four functionals, in PySCF, 2 runs (2 atoms): 8 s each on 4 vCPUs (AMD EPYC).", "search for a reaction's path, with the learned potential OrbMol-v2 (16 atoms): 513 s on 16 vCPUs (AMD EPYC).", "ωB97X-D3(BJ) single points along a path, in PySCF (16 atoms): 157 s on 8 vCPUs (AMD EPYC).", "CCSD(T) in a triple-zeta basis, and MP2 in that and a quadruple-zeta one, in PySCF, 2 runs (14 atoms): 1,040 to 2,953 s each on 16 vCPUs (AMD EPYC, Intel Xeon).", "CCSD(T) in a triple-zeta basis, and MP2 in that and a quadruple-zeta one, in PySCF, 2 runs (2 atoms): 4 s each on 4 vCPUs (AMD EPYC)."]}